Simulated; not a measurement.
{"title": "Diffusion of Mo through ZrC, as an interstitial", "series": ["Guests in ZrC, between the sites", "Mo in conducting carbides, between the sites"], "method": "Plane-wave PAW DFT in our DFT code, in a neutral periodic cell of the ideal crystal, of fixed size, at 0 K, with no zero-point energy or spin–orbit coupling. The learned potential PET-OMat-S 1.0 proposed starting structures, and gives none of the values. r²SCAN relaxed them with quicker settings: a 2×2×2 k-mesh, a smearing of 0.2 eV, coarser grids, larger cores for a host's late metals, and plane waves that fade out around 390 eV. r²SCAN's energies are single points at those structures, on a 5×5×5 mesh (interpolated from a coarser one) with that cutoff at 450 eV and a search for lower electronic and magnetic states, and are extrapolated from a smearing of 0.1 eV to none. PBEsol, RPBE and optB86b-vdW gave single points on the coarse mesh, with spin only where r²SCAN has moments and with those structures stretched to each one's own lattice, and take r²SCAN's correction for the mesh. HSE06 did likewise at r²SCAN's lattice, for r²SCAN's lowest form and highest saddle alone, though a hybrid on so coarse a mesh is unreliable in a conductor.", "search": "The potential found 9 forms and tried 42 paths between them. r²SCAN then made 11 relaxations, screened the saddles that could matter by single points, and made 3 climbing-image elastic bands, from bent starts. No saddle's vibrations were calculated. The search lets the guest push out a host atom that stays near, but adds no other defect to the ideal crystal. This is diffusion through the perfect lattice, while in a real film grain boundaries are often much faster.", "definitions": "The migration barrier is the highest saddle of the lowest path found on which the guest can travel without end, over the defect's lowest form. The highest saddle over the guest's own element is the solution energy plus the barrier. The guest comes from body-centred cubic Mo. The host's formation energy takes its carbon from diamond. A relaxation volume is by how much the defect would swell a free crystal, and directions are on the conventional cell's three axes.", "known_errors": "Interstitials' barriers in compounds haven't been checked against measurements. In tests, a final mesh 1.6 times as dense moved 9 barriers by 0.01 eV on average (0.4% of their size, and 0.03 eV at most), and 21 vacancies' formation energies by 0.03 eV on average (1.4% of their size, and 0.13 eV at most). Cells of twice the size moved 14 barriers by 0.09 eV on average (3.0% of their size, and 0.39 eV at most), and 12 vacancies' formation energies by 0.07 eV on average (2.3% of their size, and 0.29 eV at most). VASP in our DFT code's place moved 7 barriers by 0.01 eV on average (0.3% of their size, and 0.02 eV at most), and 4 vacancies' formation energies by 0.01 eV on average (0.3% of their size, and 0.02 eV at most). The search can miss a lower path or form. Of 53 routes that a test searched again, twice as hard and with other potentials, 4 ended with a saddle or a resting form over 0.1 eV lower, and 2 with one that much higher, by up to 23% of the barrier. ", "host": {"name": "ZrC", "structure": "rock salt", "space_group": "Fm-3m (225)", "r²SCAN lattice constants, Å": [4.712, 4.712, 4.712], "r²SCAN bulk modulus, GPa": 230, "supercell": "128 sites, at least 13.33 Å from their images", "formation energy, eV per atom": {"r²SCAN": -1.06, "PBEsol": -0.93, "RPBE": -0.92, "optB86b-vdW": -0.99}, "r²SCAN mean Bader charges, e": {"Zr": 2.0, "C": -2.0}, "r²SCAN chemical potentials, in eV from the pure elements'": {"Zr-rich (where C vacancies cost nothing)": {"Zr": -0.98, "C": -1.14}, "C-rich": {"Zr": -2.13, "C": 0.0}}}, "values": {"migration barrier, eV": {"r²SCAN": 1.01, "PBEsol": 0.68, "RPBE": 0.78, "optB86b-vdW": 0.71, "HSE06": 1.35}, "solution energy, eV": {"r²SCAN": 8.32, "PBEsol": 8.69, "RPBE": 8.21, "optB86b-vdW": 8.61}, "highest saddle over the guest's own element, eV": {"r²SCAN": 9.32, "PBEsol": 9.37, "RPBE": 8.99, "optB86b-vdW": 9.32}, "directions": "That barrier is for travel in all three dimensions.", "agreement": "r²SCAN, PBEsol, RPBE and optB86b-vdW put the migration barrier from 0.68 to 1.01 eV, a spread of 33% of r²SCAN's value."}, "rates": {"about": "Each is log₁₀ of a rate in s⁻¹, as ν exp(−E/kT) with that functional's energy. ν is 5.6 THz, the frequency in a sine-shaped well of the limiting hop's r²SCAN height, length and mass. That leaves out the entropy and the number of equivalent hops, which can add two or more decades, and an error of 0.1 eV is 0.75 decades at 400 °C.", "one interstitial's passages over the highest saddle": {"100 °C": {"r²SCAN": -0.8, "PBEsol": 3.6, "RPBE": 2.2, "optB86b-vdW": 3.2}, "400 °C": {"r²SCAN": 5.2, "PBEsol": 7.7, "RPBE": 6.9, "optB86b-vdW": 7.4}, "800 °C": {"r²SCAN": 8.0, "PBEsol": 9.6, "RPBE": 9.1, "optB86b-vdW": 9.4}}}, "the lowest form, in r²SCAN": {"form": "The guest lies off the sites, 2.03 Å from the nearest.", "guest's nearest atoms' distances, Å": {"C": [1.98, 1.98, 1.98, 1.99], "Zr": [2.49, 2.49, 2.49, 2.5]}, "guest's Bader charge, e": 0.98, "guest's Bader volume, Å³": 11.0, "guest's moment, μB": 0.0, "relaxation volume, Å³": 27.0, "atoms around the guest (x y z from it, Å)": "C -1.15 1.14 1.14; C 1.14 -1.15 1.14; C 1.14 1.14 -1.15; C -1.15 -1.15 -1.15; Zr 1.44 1.44 1.44; Zr -1.45 -1.45 1.42; Zr 1.42 -1.45 -1.45; Zr -1.45 1.42 -1.45"}, "the highest saddle, in r²SCAN": {"on a hop in which": "the guest moves 1.31 Å", "guest's nearest atoms' distances, Å": {"C": [1.95, 1.96, 2.11], "Zr": [2.21, 2.47]}, "guest's Bader charge, e": 0.8, "guest's Bader volume, Å³": 12.4, "guest's moment, μB": 0.0, "relaxation volume, Å³": 26.0, "atoms around the guest (x y z from it, Å)": "C -0.32 -1.72 -0.86; C -0.32 0.87 1.72; C 1.78 0.81 -0.80; Zr -0.50 1.53 -1.52; Zr -0.33 -1.73 1.73; Zr 2.13 -1.62 -0.88; Zr 2.13 0.89 1.62; C -2.58 0.87 -0.86; C 2.04 -1.52 1.53; Zr -2.66 -1.52 -0.86; Zr -2.66 0.87 1.52; C -2.67 -1.53 1.53"}, "path": {"about": "Energies here are r²SCAN's with the quicker settings, over form A, which is the lowest with the final ones. These hops can be repeated without end, and each round advances the guest by 1.67 Å along [0 1 -1] on average.", "forms": {"A": {"energy, eV": 0.0, "form": "The guest lies off the sites, 2.03 Å from the nearest."}, "B": {"energy, eV": 0.95, "form": "The guest lies off the sites, 1.11 Å from the nearest. Empty or shared site: Zr (1.1 Å from the guest). An atom of Zr (2.2 Å from the guest) lies off the sites, 2.07 Å from an atom of C."}}, "hops": [{"from": "A", "to": "B", "in which": "the guest moves 1.31 Å", "top, eV": 1.08}, {"from": "B", "to": "A", "in which": "the guest moves 1.31 Å", "top, eV": 1.08}]}, "run_times": ["r²SCAN relaxation of the perfect supercell, in our DFT code (128 atoms): 56 s on 16 vCPUs (AMD EPYC).", "r²SCAN single points at the full cutoff, on the fine mesh with a search for lower electronic states, and on the coarse mesh, in our DFT code, 5 runs (128 to 129 atoms): 455 to 4,053 s each on 16 vCPUs (AMD EPYC, Intel Xeon).", "single points in PBEsol, RPBE, optB86b-vdW, in our DFT code, 2 runs (128 to 129 atoms): 121 to 728 s each on 8 vCPUs (AMD EPYC).", "relaxations of a reference crystal or molecule in each functional, in our DFT code, 8 runs (1 to 8 atoms): 5 to 15 s each on 8 vCPUs (AMD EPYC).", "a search for forms and paths with the learned potential PET-OMat-S 1.0, which only proposes structures (129 atoms): 644 s on 8 vCPUs (AMD EPYC).", "a stretch of the search for the lowest path, which is many r²SCAN relaxations and elastic bands, in our DFT code, 2 runs (129 atoms): 2 to 3,416 s each on 16 vCPUs (AMD EPYC, Intel Xeon).", "single points in HSE06, in our DFT code (129 atoms): 45 s on one H100."]}